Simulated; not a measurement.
{"formula": "ZrV3B4", "space_group": "Pmm2", "property": "plasma frequency and Fermi velocity", "method": {"name": "r²SCAN", "program": "The DFT code and BoltzTraP2 26.3.1", "known_error": "In our tests on 28 metals, its plasma frequencies missed the measured ones by 13% in the median and were mostly too high, most of all in the magnets Fe and FeSn, at 1.7 and 2.6 times the measured."}, "notes": ["BoltzTraP2 interpolated the bands from 1080 irreducible k-points. The sums over the Fermi surface are at 300 K, without spin–orbit coupling. The plasma frequency is Drude's, unscreened. All electrons are taken to have one mean free path λ, which isn't calculated. Correlations that make electrons heavier are left out."], "structure": {"cell": {"a": 3.025, "b": 3.132, "c": 8.566}, "sites": [["Zr", "1a", 0, 0, 0], ["V", "1b", 0, 0.5, 0.4957], ["V", "1c", 0.5, 0, 0.6901], ["V", "1d", 0.5, 0.5, 0.2289], ["B", "1a", 0, 0, 0.3011], ["B", "1b", 0, 0.5, 0.7681], ["B", "1c", 0.5, 0, 0.4184], ["B", "1d", 0.5, 0.5, 0.8714]], "relaxed_in": "r²SCAN", "starting_structure": "a guess, made by putting other elements into a structure that a learned potential had relaxed, and scaling its cell"}, "values": {"plasma_frequency_eV": 3.06, "rms_fermi_velocity_1e5_m_per_s": 3.44, "resistivity_times_mean_free_path_1e-16_ohm_m2": 19.0, "lowest_plasma_frequency_eV": 2.22, "highest_plasma_frequency_eV": 3.7, "resistivity_times_mean_free_path_along_best_axis_1e-16_ohm_m2": 13.9, "resistivity_times_mean_free_path_along_worst_axis_1e-16_ohm_m2": 32.4}, "ground_state": {"method": "r²SCAN", "program": "dft", "energy_above_hull_meV_per_atom": 111, "magnetic_order": "none"}, "notes_on_the_results": {"notes": ["The plasma frequency is 3.70 eV along a, 3.08 along b and 2.22 along c, with a root mean square of 3.06. On their own k-mesh, these sums have 0.31 states per eV and atom at the Fermi level.", "The resistivity times λ is 13.9 × 10⁻¹⁶ Ω m² along a, 18.2 along b and 32.4 along c, with a harmonic mean of 19.0."]}, "run_times": {"this_property": ["r²SCAN single point with band energies (8 atoms, 540 k-points, bands at 168 k-points): 26 s on 4 vCPUs (AMD EPYC).", "r²SCAN single point with band energies, 4 runs (8 atoms, 540 k-points): from 9 s (bands at 432 k-points) to 13 s (bands at 1,080 k-points) on 16 vCPUs (AMD EPYC), summing to 41 s.", "BoltzTraP2, band interpolation and Boltzmann transport, 3 runs (8 atoms, 6 bands): from 4 s (168 irreducible k-points) to 11 s (1,080 irreducible k-points) on 4 vCPUs (AMD EPYC), summing to 19 s.", "Together these used 14 vCPU-minutes."]}}